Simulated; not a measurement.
{"formula": "AgPtCl6", "space_group": "C2/c", "property": "Bader charges", "method": {"name": "r²SCAN+rVV10, with Bader's analysis of the density", "program": "our DFT code", "known_error": "In our tests on over 100 crystals, our DFT code's and VASP's mean charges of an element differed by 0.01 e in the median, and by about 0.3 e at most, in perchlorates, where our DFT code's match a calculation with all the electrons."}, "notes": ["A Bader charge is not an oxidation state: in a salt it's usually smaller, and in an alloy it also counts how the atoms share the space.", "Our own script averages the atoms' charges, and gives any maximum of the density on a bond between two like atoms of a non-metal or metalloid to those atoms.", "Electrons between the atoms, as in an electride, count as an atom's unless the density has a maximum there.", "The values leave out spin–orbit coupling.", "The remaining notes are on the crystal's structure and ground state.", "Without a U, r²SCAN+rVV10 can turn an insulating oxide or halide with moments into a metal.", "r²SCAN+rVV10 can give a metal moments that are too large, or that the real one lacks, and can choose the wrong order."], "caution": "The crystal's structure or ground state is in some doubt; see the notes after the results.", "structure": {"cell": {"a": 6.218, "b": 11.08, "c": 11.133, "beta": 92.28}, "sites": [["Ag", "4e", 0, 0.001, 0.25], ["Pt", "4e", 0, 0.6638, 0.25], ["Cl", "8f", 0.1531, 0.1901, 0.6327], ["Cl", "8f", 0.1565, 0.4863, 0.6323], ["Cl", "8f", 0.197, 0.163, 0.1197]], "relaxed_in": "r²SCAN+rVV10", "starting_structure": "a guess, made by putting other elements into another crystal's structure, and relaxing or resizing it with learned potentials"}, "values": {"mean_charges_e": {"Ag": 0.83, "Pt": 1.08, "Cl": -0.32}, "mean_basin_volumes_Å3": {"Ag": 16.7, "Pt": 14.2, "Cl": 26.8}}, "ground_state": {"method": "r²SCAN+rVV10", "program": "our DFT code", "energy_above_hull_meV_per_atom": 0, "magnetic_order": "antiferromagnetic"}, "notes_on_the_results": {"notes": ["The remaining notes are on the crystal's structure and ground state.", "The crystal's relaxation began in space group P-31c with 16 atoms in the primitive cell, and didn't keep that symmetry.", "Against the structure on which the magnetic orders were first compared, the lowest one's relaxation strains the crystal by up to 2.8% and shifts atoms by up to 0.11 Å.", "The ground state's Fermi level lies about 0.2 eV below a gap of about 1.4 eV, with 4 holes between them for every 32 atoms."]}, "run_times": {"this_property": ["Our DFT code, r²SCAN+rVV10 single point with Bader charges (32 atoms, 192 k-points, spin-polarised): 1.8 min on 16 vCPUs (AMD EPYC)."]}}